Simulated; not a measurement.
{"formula": "KNbS3", "space_group": "P2_1/m", "property": "effective masses", "method": {"name": "r²SCAN+rVV10 without spin–orbit coupling or phonons, as the bare bands' conductivity masses, averaged over each edge's carriers at 300 K", "program": "The DFT code and BoltzTraP2 26.3.1"}, "notes": ["A carrier's mass is the harmonic mean over directions.", "The distance to the next band is the least at one k-point, among the states within 0.1 eV of the edge.", "Coordinates of k are in the reciprocal axes of the conventional cell."], "caution": "Some of these results are doubtful; see the notes after them.", "structure": {"cell": {"a": 6.406, "b": 6.516, "c": 6.213, "beta": 99.67}, "sites": [["K", "2e", 0.1393, 0.25, 0.3279], ["Nb", "2e", 0.5843, 0.25, 0.9439], ["S", "2e", 0.8857, 0.25, 0.816], ["S", "4f", 0.3716, 0.5098, 0.7467]], "relaxed_in": "r²SCAN+rVV10", "starting_structure": "a guess, made by putting other elements into a known structure and scaling its cell"}, "values": {"electron_mass_mₑ": 0.61, "electron_masses_by_direction_mₑ": {"along b": 0.22, "at 13° from c": 3.9, "at 13° from the normal to the bc plane": 5.9}, "electron_density_of_states_mass_mₑ": 1.5, "effective_density_of_conduction_states_at_300_K_per_cm3": 4.5e+19, "conduction_bottom_at": "zone-boundary point k = (0, 0, 0.5)", "distance_to_the_next_conduction_band_eV": 1.11, "hole_mass_mₑ": 0.82, "hole_masses_by_direction_mₑ": {"along b": 0.41, "at 6° from a": 1.1, "at 6° from the normal to the ab plane": 3.0}, "hole_density_of_states_mass_mₑ": 1.7, "effective_density_of_valence_states_at_300_K_per_cm3": 5.3e+19, "valence_top_at": "near k = (0.35, 0, −0.47)", "distance_to_the_next_valence_band_eV": 0.25}, "ground_state": {"method": "r²SCAN+rVV10", "program": "dft", "energy_above_hull_meV_per_atom": 33, "magnetic_order": "none"}, "notes_on_the_results": {"notes": ["The gap of these bands, 0.69 eV, is well under HSE06's with spin–orbit coupling, 1.19, so a light band's mass is probably too light.", "The remaining notes are on the crystal's structure and ground state.", "The crystal's relaxation moved far from the starting structure.", "At its size, the gap in r²SCAN+rVV10 is typically 20 to 40% too narrow, by our tests, and can be under half the real one."], "on_the_method": {"known_error": "These bands' gap is far from HSE06's, which our tests don't cover, and a light band's mass can then be off by a factor of two or more."}}, "run_times": {"this_property": ["r²SCAN+rVV10 single point with band energies, 6 runs (10 atoms, 90 k-points): from 6 s (bands at 65 k-points) to 14 s (bands at 320 k-points) on 16 vCPUs (Intel Xeon), summing to 66 s.", "r²SCAN+rVV10 single point with band energies (10 atoms, 90 k-points, bands at 1 k-point): 7 s on 4 vCPUs (AMD EPYC).", "BoltzTraP2, band interpolation and Boltzmann transport (10 atoms, 3 bands, 657 irreducible k-points): 24 s on 4 vCPUs (AMD EPYC).", "Together these used 20 vCPU-minutes."]}}